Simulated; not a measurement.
{"formula": "Ca2Ta2O7", "space_group": "P2_1", "property": "orbital make-up of the electronic states", "method": {"name": "r²SCAN, with Löwdin's projections of the states", "program": "our DFT code", "known_error": "In our tests on 61 crystals, our DFT code and VASP agreed within 0.05 eV on a centre and 1 point on a share nine times in ten, but another choice of orbitals often changes a share by 10 to 60% of itself, and typically moves a centre by 0.1 eV, or by 0.3 for an early metal's d and 0.7 for a metal's p."}, "notes": ["Our DFT code projects the states on free atoms' orbitals, made orthogonal by Löwdin's method, and our own script averages over energy, so counts and shares are approximate.", "A shell's centre is the mean energy of the middle 80% of its filled states, over all its element's atoms, and its marks are the means around their 10% and 90% points. Its count includes its share of the bonds, so a formally empty shell has one too.", "What a shell has below the lowest energy that is counted, as in the 2s bands of N, O and F, is left out, so its count can be short.", "Energies are from the valence-band top, and states are counted down to −12 eV. A shell may have gaps between its marks, so its centre is a mean and needn't be a level. Weight in a distant band can pull a mark far out, and the centre too.", "The shares of the highest filled and the lowest empty state are means over any states that are degenerate with them. Those within 0.3 eV can differ, since a flatter band nearby can outweigh that state.", "The rest of the states lies in shells that aren't named, such as most elements' outer s, or in no orbital, as between the atoms. Most metals' empty p shells aren't projected on, so their neighbours' counts and shares take in part of that weight.", "The empty d shell of Ca is projected on for the shares, and not for the counts.", "The d shell of Ca is wide enough to take in part of the neighbours' states, so its weight in the filled states can be too high.", "These states are calculated without spin–orbit coupling, which would split Ta 5d.", "The remaining notes are on the crystal's structure and ground state.", "In a wide-gap oxide of Ti, V, Nb, Ta, Mo or W, the gap in r²SCAN is typically 0 to 15% below the measured edge of absorption, by our tests."], "values": {"filled_shells": {"Ta 5d": {"electrons_per_atom": 2.4, "centre_eV": -3.45, "lower_mark_eV": -4.8, "upper_mark_eV": -1.7}, "O 2p": {"electrons_per_atom": 5.0, "centre_eV": -2.03, "lower_mark_eV": -4.3, "upper_mark_eV": -0.5}}, "shares_within_0.3_eV_of_the_valence_band_top_percent": {"O 2p": 95, "Ca 3d": 2, "Ta 5d": 1, "the rest": 2}, "shares_within_0.3_eV_of_the_conduction_band_bottom_percent": {"Ta 5d": 80, "O 2p": 15, "Ca 3d": 3, "the rest": 2}, "shares_of_the_highest_filled_state_percent": {"O 2p": 96, "Ca 3d": 1, "Ta 5d": 1, "the rest": 1}, "shares_of_the_lowest_empty_state_percent": {"Ta 5d": 81, "O 2p": 13, "Ca 3d": 5, "the rest": 1}}, "structure": {"cell": {"a": 7.678, "b": 5.482, "c": 13.49, "beta": 98.25}, "sites": [["Ca", "2a", 0.1392, 0, 0.065], ["Ca", "2a", 0.2278, 0.4384, 0.4096], ["Ca", "2a", 0.2825, 0.9236, 0.6229], ["Ca", "2a", 0.3601, 0.4316, 0.9071], ["Ta", "2a", 0.0302, 0.4347, 0.6124], ["Ta", "2a", 0.079, 0.9432, 0.8214], ["Ta", "2a", 0.414, 0.4481, 0.1771], ["Ta", "2a", 0.4739, 0.9346, 0.3864], ["O", "2a", 0.0172, 0.1272, 0.6824], ["O", "2a", 0.0486, 0.7142, 0.5171], ["O", "2a", 0.0752, 0.211, 0.9056], ["O", "2a", 0.1107, 0.6423, 0.7187], ["O", "2a", 0.1337, 0.7209, 0.9249], ["O", "2a", 0.1737, 0.351, 0.1982], ["O", "2a", 0.2234, 0.0062, 0.3932], ["O", "2a", 0.2712, 0.342, 0.5854], ["O", "2a", 0.3264, 0.017, 0.801], ["O", "2a", 0.3686, 0.7379, 0.1128], ["O", "2a", 0.4128, 0.2416, 0.0653], ["O", "2a", 0.428, 0.6215, 0.3205], ["O", "2a", 0.4608, 0.7135, 0.5185], ["O", "2a", 0.5, 0.1372, 0.2783]], "relaxed_in": "r²SCAN", "starting_structure": "a guess, made by putting other elements into another crystal's structure, and relaxing or resizing it with learned potentials"}, "ground_state": {"method": "r²SCAN", "program": "our DFT code", "energy_above_hull_meV_per_atom": 0, "magnetic_order": "none"}, "run_times": {"this_property": ["Our DFT code, r²SCAN single point with density of states, 2 runs (44 atoms, 60 k-points, 400-point k-mesh for the density of states): 4.6 to 4.8 min each on 16 vCPUs (AMD EPYC).", "Of these, the runs added for the analysis of the shells (methods run: r²SCAN) used 77 vCPU-minutes.", "Of these, the runs added for the analysis of the band edges (methods run: r²SCAN) used 74 vCPU-minutes.", "A calculation may also rest on runs that weren't added for it."]}}